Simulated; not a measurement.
{"formula": "FrNaHgF6", "space_group": "P312", "property": "band gap", "method": {"name": "HSE06, without phonons or spin–orbit coupling, but for the values that name the coupling", "program": "dft", "known_error": "We have no test on such magnets, and in our tests on 44 magnetic insulators of 3d metals HSE06 missed the measured gap by 0.7 eV on average."}, "notes": ["Whether the gap is direct is judged in the zone of the magnetic cell, which is twice as large as the crystal's primitive cell and folds its bands.", "That is with the moments along c, and is only an estimate, since a magnet's band edges may be other states in the two methods.", "The remaining notes are on the crystal's structure and ground state.", "Nearly all the compounds of Fr from which the hull is built are copies of like elements' compounds, so a missing competing phase is likelier than usual.", "r²SCAN can choose the wrong magnetic order, or give one to a crystal that really has none."], "structure": {"cell": {"a": 5.871, "c": 6.554}, "sites": [["Fr", "1a", 0, 0, 0], ["Na", "1d", "1/3", "2/3", 0.5], ["Hg", "1f", "2/3", "1/3", 0.5], ["F", "6l", 0.3879, 0.0288, 0.6792]], "relaxed_in": "r²SCAN", "starting_structure": "a guess, made by putting other elements into another crystal's structure, with its cell estimated from like compounds, by learned potentials and a fit to DFT's volumes"}, "values": {"band_gap_eV": 2.56, "gap_type": "direct", "least_direct_gap_eV": 2.56, "band_gap_with_spin_orbit_eV": 2.44, "sizes_of_the_largest_moments_within_atomic_spheres_μB": {"Hg": 0.6, "F": 0.24}}, "ground_state": {"method": "r²SCAN", "program": "dft", "energy_above_hull_meV_per_atom": 22, "band_gap_eV": 1.25, "band_gap_with_spin_orbit_eV": 1.13, "magnetic_order": "antiferromagnetic"}, "notes_on_the_results": {"notes": ["The gap with spin–orbit coupling is HSE06's, less the 0.12 eV that the coupling takes from the gap in r²SCAN on this structure."]}, "run_times": {"this_property": ["HSE06 single point with band energies (18 atoms, 12 k-points, bands at 5 k-points, spin-polarised): 78 s on 32 vCPUs (Intel Xeon)."]}}